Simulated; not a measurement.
{"formula": "BaTiGe2O7", "space_group": "C2", "property": "lattice thermal conductivity", "of": {"temperature_K": 300}, "method": {"name": "the phonons' Boltzmann equation with three-phonon, four-phonon and isotope scattering, and wave-like tunnelling between branches, on forces from r²SCAN", "program": "The DFT code, phono3py 4.13 and FourPhonon 1.3, with our own scripts for the force constants", "known_error": "In our test of r²SCAN near 300 K on 44 crystals that are bonded in three dimensions, it lay typically 13% above single crystals' measured values and 50% above polycrystals', and one in ten was off by a factor of 2."}, "notes": ["The crystal is taken as perfectly ordered, and any mixing of its elements on one kind of site, as in a solid solution, would usually lower the conductivity, and greatly if their masses differ widely.", "The conductivity is a mean over directions, for the perfect lattice as it is at 0 K, whether or not that survives to this temperature.", "The force constants were fitted to the forces in 142 randomly displaced supercells, with Born charges found by perturbation theory with r²SCAN.", "The strongest bonds set the cubic forces' share, which says little of a loosely held atom.", "The carriers' medians are weighted by the heat that each mode carries, and that of the free path needn't be the product of the other two. These medians follow whichever modes still carry the heat, so more scattering can raise them.", "Branches are counted from the lowest at each wavevector.", "The phonons' mesh has 770 wavevectors, and a listed mode's share of the heat is that of all its equivalent wavevectors together. The modes nearest Γ also stand for the longer waves that the mesh misses, so their shares, and those of the lowest frequencies, depend on the mesh.", "Tunnelling between branches is in the conductivity, and is left out of the shares of the heat and of the medians.", "An element's sites are numbered in the order in which the structure lists them.", "Wavevectors q are in the reciprocal axes of the conventional cell.", "The remaining notes are on the crystal's structure and ground state.", "In a wide-gap oxide of Ti, V, Nb, Ta, Mo or W, the gap in r²SCAN is typically 0 to 15% below the measured edge of absorption, by our tests."], "structure": {"cell": {"a": 7.192, "b": 8.562, "c": 4.822, "beta": 97.46}, "sites": [["Ba", "2a", 0, 0, 0], ["Ti", "2a", 0, 0.5739, 0], ["Ge", "4c", 0.2195, 0.2576, 0.4371], ["O", "2b", 0, 0.1707, 0.5], ["O", "4c", 0.1369, 0.7589, 0.2498], ["O", "4c", 0.1584, 0.4238, 0.228], ["O", "4c", 0.189, 0.614, 0.7707]], "relaxed_in": "r²SCAN", "starting_structure": "a guess, made by putting other elements into a known structure and scaling its cell"}, "values": {"conductivity_W_per_m_K": 3.2, "conductivity_by_axis_W_per_m_K": {"a": 3.3, "b": 2.2, "c": 3.9}, "principal_conductivities_W_per_m_K": [2.2, 3.1, 4.2], "isotopically_pure_conductivity_W_per_m_K": 3.2, "conductivity_in_100_nm_grains_W_per_m_K": 2.7, "conductivity_by_axis_within_one_100_nm_grain_W_per_m_K": {"a": 2.9, "b": 2.0, "c": 3.3}, "frequency_below_which_heat_is_carried_in_100_nm_grains_cm-1": {"50%": 83, "90%": 312}, "percent_of_heat_by_the_lowest_three_branches_in_100_nm_grains": 58, "lattice_thermal_diffusivity_mm2_per_s": 1.4, "isochoric_heat_capacity_MJ_per_m3_K": 2.32, "heat_carriers": {"median_free_path_nm": 8.6, "median_speed_km_per_s": 2.7, "median_lifetime_ps": 3.3, "percent_of_heat_capacity_that_carries_half_the_heat": 2.3}, "frequency_below_which_heat_is_carried_cm-1": {"50%": 74, "90%": 286}, "percent_of_heat_by_frequency_cm-1": {"0 to 50": 29, "50 to 100": 41, "100 to 150": 11, "150 to 200": 5, "200 to 250": 3, "250 to 300": 3, "300 to 350": 3, "350 to 400": 2, "over 400": 4}, "percent_of_heat_by_branch": {"1": 20, "2": 26, "3": 16, "4": 13, "5": 2, "6": 2, "7 to 33": 20}, "modes_that_carry_the_most_heat": [{"branch": 2, "at": "q = (0, 0, 1/11)", "equivalent_wavevectors": 2, "frequency_cm-1": 25, "speed_km_per_s": 3.8, "lifetime_ps": 38, "percent_of_heat": 2.3}, {"branch": 1, "at": "q = (1/7, 0, −1/11)", "equivalent_wavevectors": 2, "frequency_cm-1": 28, "speed_km_per_s": 3.4, "lifetime_ps": 32, "percent_of_heat": 1.6}, {"branch": 2, "at": "q = (1/7, 0, 0)", "equivalent_wavevectors": 2, "frequency_cm-1": 24, "speed_km_per_s": 3.6, "lifetime_ps": 27, "percent_of_heat": 1.6}, {"branch": 3, "at": "q = (0, 0, 1/11)", "equivalent_wavevectors": 2, "frequency_cm-1": 37, "speed_km_per_s": 5.4, "lifetime_ps": 12, "percent_of_heat": 1.5}, {"branch": 4, "at": "q = (1/7, 1/5, 0)", "equivalent_wavevectors": 4, "frequency_cm-1": 60, "speed_km_per_s": 5.0, "lifetime_ps": 6.4, "percent_of_heat": 1.4}, {"branch": 3, "at": "q = (1/7, 0, −1/11)", "equivalent_wavevectors": 2, "frequency_cm-1": 53, "speed_km_per_s": 5.6, "lifetime_ps": 10, "percent_of_heat": 1.4}, {"branch": 2, "at": "q = (0, 1/5, 0)", "equivalent_wavevectors": 2, "frequency_cm-1": 31, "speed_km_per_s": 3.9, "lifetime_ps": 15, "percent_of_heat": 1.3}, {"branch": 1, "at": "q = (0, 0, 1/11)", "equivalent_wavevectors": 2, "frequency_cm-1": 21, "speed_km_per_s": 3.5, "lifetime_ps": 24, "percent_of_heat": 1.2}], "heat_capacity_weighted_anharmonic_linewidth_percent_of_frequency": 2.5, "cubic_forces_at_classical_thermal_displacements_percent_of_harmonic": 15, "four_phonon_percent_of_heat_carrying_phonons_scattering": 9, "tunnelling_percent_of_conductivity": 12}, "ground_state": {"method": "r²SCAN", "program": "dft", "energy_above_hull_meV_per_atom": 111, "magnetic_order": "none"}, "notes_on_the_results": {"notes": ["The direction of the lowest principal value lies along b.", "The conductivity would be 9% higher without four-phonon scattering, and 1% lower in the relaxation-time approximation.", "Our own correction for the longest sound waves, which phono3py's mesh samples poorly, gives 9% of the conductivity.", "The grains' walls are taken to scatter every phonon. The conductivity in grains includes 0.39 W/(m K) of tunnelling, which was calculated again with the walls' scattering added to the modes' widths. The values by axis within one grain include tunnelling.", "Tunnelling isn't calculated again for the mean values without four-phonon scattering and with one isotope of each element, but is held at 0.39 W/(m K).", "By the fitted force constants, the lowest optical mode at Γ is 33 cm⁻¹, with 51% of its kinetic energy on O (27% on O2 and 12% on O4) and 38% on Ba; and the lowest mode of the waves that double the cell, at q = (1, 0, 1/2), is 54 cm⁻¹, with 61% of its kinetic energy on Ba, 23% on O (13% on O2) and 16% on Ge. Under 40 cm⁻¹ the fit can be off by tens of cm⁻¹, and can hide a weak instability. A mode can be low because its atoms are heavy, so these shares needn't show which atom is held most loosely.", "A separate calculation of its harmonic spectrum, by frozen waves, found no imaginary mode at its own wavevectors."]}, "run_times": {"this_property": ["Drawing of randomly displaced supercells: 1 s on 4 vCPUs (Intel Xeon).", "r²SCAN single point, 42 runs: from 4 s (44 atoms, 12 k-points) to 14 s (55 atoms, 9 k-points) on 16 vCPUs, summing to 5.7 min.", "r²SCAN single point, 104 runs: from 13 s (33 atoms, 6 k-points) to 34 s (55 atoms, 6 k-points) on 4 vCPUs (Intel Xeon), summing to 41 min.", "r²SCAN DFPT permittivity and Born charges with their ground state (11 atoms, 64 k-points, further k-points of its own for the field's response): 10 s on 16 vCPUs (Intel Xeon).", "phono3py and FourPhonon, phonon Boltzmann transport with three-phonon scattering and randomly sampled four-phonon processes, after a fit of force constants to given forces (11 atoms, 770 three-phonon q-points): 6.5 min on 16 vCPUs (Intel Xeon).", "Together these used 6.1 vCPU-hours."]}}